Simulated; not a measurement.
{"formula": "Fr2RuCl6", "space_group": "Fm-3m", "property": "relaxed structure and formation energy", "method": {"name": "r²SCAN+rVV10", "program": "dft", "known_error": "On compounds with a large volume per atom in our tests, it missed measured formation enthalpies by 0.06 eV per atom and volumes by 1.7% on average."}, "notes": ["A learned potential took the relaxation's first steps, and DFT finished it. No distortion of lower symmetry was looked for, except any that an order of spins or orbitals brings, so the crystal may be unstable against one.", "The hull is built from a list of measured and predicted phases of these elements, in the same method. Most of those were relaxed by a learned potential and then loosely by DFT, which in a few left the potential's cell as it was.", "The formation energy is relative to bcc Fr (a calculated form, as the solid has never been made), hcp Ru and Cl₂ molecules.", "Our list of phases has no other structure of this formula, so none was compared.", "Nearly all the compounds of Fr from which the hull is built are copies of like elements' compounds, so a missing competing phase is likelier than usual.", "Francium has no stable isotope, so this crystal is radioactive.", "Without a U, the gap in r²SCAN+rVV10 of a compound with moments on an open d shell can be several times too narrow.", "The calculation leaves out spin–orbit coupling, which is strong on Ru, and can change or remove the moments, and with them the order and any gap.", "r²SCAN+rVV10 can choose the wrong magnetic order, or give one to a crystal that really has none."], "caution": "Some of these results are doubtful; see the notes after them.", "values": {"formation_energy_eV_per_atom": -1.585, "energy_above_hull_meV_per_atom": 0, "band_gap_eV": 0.44, "gap_is_direct": true, "least_direct_gap_eV": 0.44, "density_g_per_cm3": 4.65, "volume_Å3_per_atom": 30.18, "magnetic_order": "ferromagnetic", "kind_of_order_is_decided_in_this_method": false, "net_moment_μB_per_formula_unit": 2.0, "dimensions_of_bonding": 3, "is_polar": false, "nearest_neighbours_Å": {"Ru–Cl": 2.34, "Fr–Cl": 3.64}, "neighbours": {"Fr": "12 Cl at 3.64 Å [FrCl₁₂ cuboctahedron]", "Ru": "6 Cl at 2.34 Å [RuCl₆ octahedron]", "Cl": "1 Ru at 2.34 Å and 4 Fr at 3.64 Å"}, "lowest_mixture_of_other_formulas": [{"formula": "FrRuCl6", "space_group": "R-3m", "share_of_atoms": 0.444, "formation_energy_eV_per_atom": -1.159, "structure_is_by_analogy": true}, {"formula": "Fr3Ru2Cl9", "space_group": "P6_3/mmc", "share_of_atoms": 0.389, "formation_energy_eV_per_atom": -1.539, "structure_is_by_analogy": true}, {"formula": "FrCl", "space_group": "Pm-3m", "share_of_atoms": 0.167, "formation_energy_eV_per_atom": -2.266, "structure_is_by_analogy": true}], "energy_above_that_mixture_meV_per_atom": -94}, "structure": {"cell": {"a": 10.28}, "sites": [["Fr", "8c", 0.25, 0.25, 0.25], ["Ru", "4a", 0, 0, 0], ["Cl", "24e", 0.228, 0, 0]], "relaxed_in": "r²SCAN+rVV10", "before_relaxation": {"source": "a guess, made by putting other elements into another crystal's structure, with its cell estimated from like compounds, by learned potentials and a fit to DFT's volumes", "space_group": "Fm-3m", "cell": {"a": 10.303}, "sites": [["Fr", "8c", 0.25, 0.25, 0.25], ["Ru", "4a", 0, 0, 0], ["Cl", "24e", 0.2295, 0, 0]]}}, "notes_on_the_results": {"notes": ["Opposed spins lay about as low or lower in the rougher runs, and that order may not have been relaxed in the structure by which parallel spins then gained, so the kind of order isn't decided.", "The relaxed crystal is itself among the listed phases, one built by analogy with a form of Cs₂TcCl₆.", "The band gap is direct, at a point near k = (0.55, 0.28, 0.25). Both edges of the gap belong to the minority spin. The valence bands are as high at a point near k = (0.5, 0.5, 0), to within 0.01 eV. Here k is in the reciprocal axes of the conventional cell.", "Its bands and formation energy have no values with spin–orbit coupling, since the further runs for that didn't find the crystal's gap again, even without the coupling. In r²SCAN+rVV10 their gaps are 0.21 eV with it and none without it, on their own k-mesh."]}, "run_times": {"relaxation_and_ground_state": ["The learned potential PET-MAD, first guess at the structure, which DFT may not use (9 atoms): 18 s on 4 vCPUs (AMD EPYC).", "r²SCAN+rVV10 single point, 12 runs (9 atoms): from 12 s (5×5×5 k-mesh, light settings) to 74 s (5×5×5 k-mesh, spin-polarised) on 4 vCPUs (Intel Xeon), summing to 7.2 min.", "r²SCAN+rVV10 single point, 6 runs (18 atoms, spin-polarised): from 10 s (64 k-points, light settings) to 41 s (32 k-points, light settings) on 16 vCPUs, summing to 2.5 min.", "r²SCAN+rVV10 relaxation, 4 runs (spin-polarised): from 20 s (9 atoms, 5×5×5 k-mesh, 3 steps) to 1.9 min (18 atoms, 36 k-points, 7 steps) on 16 vCPUs, summing to 4.2 min.", "r²SCAN+rVV10 single point with band energies, 3 runs (9 atoms, 5×5×5 k-mesh, spin-polarised): from 14 s (bands at 42 k-points) to 24 s (bands at 19 k-points) on 16 vCPUs, summing to 53 s.", "r²SCAN+rVV10 single point with band energies (9 atoms, 50 k-points, bands at 17 k-points, spin-polarised): 56 s on 4 vCPUs (Intel Xeon).", "r²SCAN+rVV10+SOC single point with band energies, 2 runs (9 atoms, 50 k-points): 1.9 min (bands at 17 k-points) and 3.3 min (with a search for the band edges over many further k-points) on 16 vCPUs (Intel Xeon).", "Together these used 4.0 vCPU-hours."]}}